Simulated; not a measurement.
{"series": "Pairs of C on a site of O with a defect on a site of O in β-Ga2O3, at the charge +2", "what_changes": "the partner", "about": "These values are gathered from the members' own records, and the series may have further members that aren't given here. A pair of members is compared in the methods that have both. The methods disagree on it if two put it in opposite orders, each by more than any stated margin, and it's otherwise too close to tell if one is within that margin. Signs are counted likewise. A percentage is null where the mean size is within the margin. Agreement between methods doesn't show that they're right.", "quantities": [{"quantity": "the relaxation volume with the Fermi level tied to the conduction band's edge, in Å³", "methods_and_checks": ["Plane-wave PAW DFT, from supercells' stresses, with each method on its own lattice. Against measurements, and as a share of their mean size, HSE06 missed the volumes of 12 dopants in Si, Ge, GaAs and diamond by 20% on average, the pressure shifts of 16 levels in Si, Ge, GaAs and InP by 19%, and the traceless dipoles of 6 defects in Si and diamond by 26%, with every clear sign right. Most of those levels' shifts are largely the band's own. No other host was checked, and so no oxide or nitride."], "members": [{"member": "C on a site of O", "HSE06": 23.7, "DD-r²SCAN": 23.0, "r²SCAN": 22.7}, {"member": "a vacancy of O", "HSE06": 22.4, "DD-r²SCAN": 21.7, "r²SCAN": 21.5}], "agreement": {"margin": 0.7, "all methods": {"on_each_member's_sign": {"agree": 2, "disagree": 0}, "on_each_pair's_order": {"agree": 1, "disagree": 0}}, "DD-r²SCAN against HSE06": {"on_each_member's_sign": {"agree": 2, "disagree": 0}, "on_each_pair's_order": {"agree": 1, "disagree": 0}, "mean_difference": -0.7, "mean_absolute_difference_as_percent_of_the_mean_size": 3.0, "mean_absolute_difference_in_changes_between_members_as_percent_of_their_mean_size": 0.0}, "r²SCAN against HSE06": {"on_each_member's_sign": {"agree": 2, "disagree": 0}, "on_each_pair's_order": {"agree": 1, "disagree": 0}, "mean_difference": -0.95, "mean_absolute_difference_as_percent_of_the_mean_size": 4.1, "mean_absolute_difference_in_changes_between_members_as_percent_of_their_mean_size": 7.7}}}]}